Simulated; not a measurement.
{"material": "Fm-3m HfC(100) on I4/mmm Rb₂HgO₂(001)", "family": "metals on semiconductors and insulators", "design": {"substrate": "Rb2HgO2", "film": "HfC", "fit": 1}, "method": "One abrupt interface between two stoichiometric slabs in vacuum, at 0 K, with the film strained to the substrate. Indices are on the axes of each space group's standard setting. Each crystal was relaxed beforehand in r²SCAN+rVV10 in VASP. The learned potential PET-MAD ranked its faces and endings, and with D3 chose the arrangement, and but for magnetic metals and some other magnets set the film's thinning and inner displacements and each slab's far face, which DFT holds as they are. r²SCAN+rVV10 in our DFT code (PAW, 480 eV, dipole correction) relaxed up to 6 Å on each side of the interface, and the same atoms of each slab alone, for up to three pairs of endings. The values are those of the pair with the highest work of separation less the cost of its two cuts, which is the potential's less what the bare slabs gain in DFT. Band edges are those of the unstrained bulk crystals in HSE06, plus any spin–orbit shift from r²SCAN in VASP, lined up by the atoms' potentials in each slab's middle, and followed to the interface along any field there.", "check_against_measurements": {"summary": "The barriers were compared with published measurements on 249 pairs, whatever face was measured and with a pair's two barriers related by its measured gap, and were 0.45 eV off for electrons and 0.53 for holes (root mean square), with the largest misses on wide gaps. Their differences between two substrates under one metal beat predicting none, though for electrons only narrowly without the gaps of over 5 eV, but those between two metals on one substrate didn't: they were 0.44 eV off against 0.38, though 70% of those measured at 0.2 eV or more had the right sign. The works were compared with those of 62 pairs, mostly from liquid drops on ceramics or glass and then raised by 28% (the median by which the solid metals' calculated surface energies exceed their liquids' measured surface tensions), and were 0.76 J/m² too high on average, most of all on nitrides, SiC and diamond, and their differences were worse than predicting none (1.04 against 0.54 J/m²). The dipole is unchecked. Where two metals' barriers were calculated to differ by 0.65 eV or more, the measured difference was typically a third of that, so a ranking of metals is the calculation's, and may not hold in real contacts. The 25 electron barriers that were calculated at 0.6 eV or less, with 1.5 eV or more for holes, were 0.5 eV too low on average. About a fifth of the library was added after this comparison: most of its magnets, ordered alloys and semimetals, every crystal of over 24 atoms, and those with Pr, Nd or a noble gas. Eleven electron barriers with those metals, seven of them Cr's, were then 0.77 eV off, or 0.43 without Cr on BN, which was 2.2 eV too low. Three more were stopped unfinished.", "properties": {"electron barrier": {"bar": "missed, with an error in a change of substrate of 0.63 eV, against a bar of 0.40 and 1.31 for predicting no change", "least_change_taken_as_resolved": "0.65 eV"}, "hole barrier": {"bar": "missed, with an error in a change of substrate of 0.80 eV, against a bar of 0.40 and 1.71 for predicting no change", "least_change_taken_as_resolved": "0.8 eV"}}, "failed": {"a barrier's change between two metals on one substrate": "an error of 0.44 eV, against a bar of 0.40 and 0.38 for predicting no change", "work of separation": "an error in a change of 1.04 J/m², against a bar of 0.45 and 0.54 for predicting no change"}}, "warnings": ["Nothing tests how far the two crystals would react in time, or whether this interface could be grown. Other faces, endings or oxygen contents can give very different values."], "caution": "Some of these results are doubtful; see the notes after them.", "substrate": {"formula": "Rb2HgO2", "space_group": "I4/mmm", "lattice_lengths_A": [4.087, 4.087, 14.263], "face": "(001)", "cells_in_the_ending": 1, "outer_planes_before_relaxing": "Rb, O at 0.4 Å, Hg at 2.4 Å", "on_the_relaxed_bare_face": "each element's outermost atom lies at a depth of 0.0 Å for Rb, 0.4 Å for O and 2.4 Å for Hg", "hse06_gap_eV": 3.39, "r2scan_rvv10_gap_without_spin_orbit_coupling_eV": 2.46, "spin_orbit_coupling_included": true, "bare_ionisation_energy_eV": 3.67, "bare_electron_affinity_eV": 0.28}, "film": {"formula": "HfC", "space_group": "Fm-3m", "lattice_lengths_A": [4.632, 4.632, 4.632], "face": "(100)", "cells_in_the_ending": 1, "outer_planes_before_relaxing": "HfC, HfC at 2.3 Å", "on_the_relaxed_bare_face": "each element's outermost atom lies at a depth of 0.0 Å for C and 0.1 Å for Hf", "note": "The lattice lengths are the unstrained crystal's, and the bare levels the strained film's.", "bare_work_function_eV": 4.21}, "fit": "8 cells of HfC(100) on 5 of Rb₂HgO₂(001), with [010] along [2-10], in 83.5 Å² and 155 atoms; the film is strained by −1.4% and −1.4% in the plane and +0.6% along its normal", "values": {"electron_barrier_eV": 2.6, "hole_barrier_eV": 0.79, "work_of_separation_J_per_m2": 0.29, "shortest_distance_across_A": 3.47, "interface_dipole_eV": 1.33}, "standard_errors": {}, "definitions": {"electron_barrier_eV": "The substrate's conduction edge less the Fermi level.", "hole_barrier_eV": "The Fermi level less the substrate's valence edge.", "work_of_separation_J_per_m2": "The energy to part the interface into two relaxed slabs, with the film still strained.", "shortest_distance_across_A": "The shortest distance between an atom of the substrate and one of the film.", "interface_dipole_eV": "How far joining raises the film's levels against the substrate's, from where a common vacuum level puts them."}, "search": ["the learned potential PET-MAD, with D3's dispersion, relaxed 32 placings, and has a work of separation of 0.30 J/m² for this one", "Rb₂HgO₂ ends, before relaxing and in one cell of its face, in Rb, O at 0.4 Å, Hg at 2.4 Å", "HfC ends, before relaxing and in one cell of its face, in HfC, HfC at 2.3 Å"], "other_endings": [], "bonding": "shortest distance across 3.47 Å (Hf–Rb, the film's atom first); contacts within 1.17 times their covalent radii and 0.7 Å of both atoms' shortest: Hf–Rb 10.8 per nm² at 3.47–4.02 Å", "structure": {"cell_A": [[4.087, 8.174, 0.0], [-8.174, 4.087, 0.0], [0.0, 0.0, 44.8]], "symbols": "Rb O Hg O Rb Rb O Hg O Rb Rb O Hg O Rb Rb O Hg O Rb Rb O Hg O Rb Rb O Hg O Rb Rb O Hg O Rb Rb O Hg O Rb Rb O Hg O Rb Rb O Hg O Rb Rb O Hg O Rb Rb O Hg O Rb Rb O Hg O Rb Rb O Hg O Rb Rb O Hg O Rb Hf C Hf C Hf C Hf C Hf C Hf C Hf C Hf C Hf C Hf C Hf C Hf C Hf C Hf C Hf C Hf C Hf C Hf C Hf C Hf C Hf C Hf C Hf C Hf C Hf C Hf C Hf C Hf C Hf C Hf C Hf C Hf C Hf C Hf C Hf C Hf C Hf C Hf C Hf C Hf C", "substrate_atoms": 75, "positions_from_the_learned_potential_A": [[-2.04, 6.14, 6.53], [-4.08, 4.1, 7.04], [-4.08, 4.09, 9.01], [-0.0, 8.17, 10.97], [-2.04, 6.13, 11.38], [-4.09, 4.09, 13.73], [-2.04, 6.13, 14.14], [-2.04, 6.13, 16.12], [-2.04, 6.13, 18.11], [-4.09, 4.09, 18.51], [-2.04, 6.13, 20.87], [-4.08, 4.09, 21.25], [-4.07, 4.07, 23.22], [-0.04, 8.15, 25.17], [-2.09, 6.1, 25.66], [-2.04, 10.23, 6.53], [-4.08, 8.19, 7.04], [-4.08, 8.18, 9.01], [-4.09, 4.09, 10.97], [-2.04, 10.22, 11.38], [-4.09, 8.17, 13.73], [-2.04, 10.22, 14.14], [-2.04, 10.22, 16.12], [-2.04, 10.22, 18.11], [-4.09, 8.17, 18.51], [-2.04, 10.22, 20.87], [-4.08, 8.18, 21.25], [-4.11, 8.19, 23.22], [-4.07, 4.06, 25.17], [-2.05, 10.21, 25.69], [-6.12, 6.14, 6.53], [-8.17, 4.1, 7.04], [-8.17, 4.09, 9.01], [-4.09, 8.17, 10.97], [-6.13, 6.13, 11.38], [0.0, 0.0, 13.73], [-6.13, 6.13, 14.14], [-6.13, 6.13, 16.12], [-6.13, 6.13, 18.11], [0.0, 0.0, 18.51], [-6.13, 6.13, 20.87], [-8.17, 4.09, 21.25], [-8.16, 4.11, 23.22], [-4.12, 8.2, 25.17], [-6.11, 6.16, 25.66], [2.05, 6.14, 6.53], [0.01, 4.1, 7.04], [0.0, 4.09, 9.01], [4.09, 8.17, 10.97], [2.04, 6.13, 11.38], [0.0, 4.09, 13.73], [2.04, 6.13, 14.14], [2.04, 6.13, 16.12], [2.04, 6.13, 18.11], [0.0, 4.09, 18.51], [2.04, 6.13, 20.87], [0.0, 4.09, 21.31], [-0.0, 4.09, 23.28], [-8.16, 4.11, 25.17], [2.01, 6.16, 25.66], [-2.04, 2.05, 6.53], [0.01, 8.19, 7.04], [0.0, 8.18, 9.01], [-0.0, 4.09, 10.97], [-2.04, 2.04, 11.38], [0.0, 8.17, 13.73], [-2.04, 2.04, 14.14], [-2.04, 2.04, 16.12], [-2.04, 2.04, 18.11], [0.0, 8.17, 18.51], [-2.04, 2.04, 20.87], [0.01, 8.17, 21.25], [-0.02, 8.16, 23.22], [-0.01, 4.08, 25.25], [-2.02, 2.01, 25.66], [-7.17, 5.11, 38.18], [-5.13, 4.09, 38.27], [-5.12, 4.09, 35.91], [-7.17, 5.11, 35.97], [-7.17, 5.11, 33.62], [-5.13, 4.09, 33.62], [-5.13, 4.1, 31.33], [-7.17, 5.11, 31.29], [-7.18, 5.1, 29.07], [-5.14, 4.09, 28.98], [-5.13, 9.2, 38.18], [-3.08, 8.18, 38.27], [-3.08, 8.18, 35.91], [-5.13, 9.2, 35.97], [-5.13, 9.2, 33.62], [-3.08, 8.18, 33.62], [-3.08, 8.17, 31.33], [-5.13, 9.19, 31.29], [-5.11, 9.19, 29.07], [-3.07, 8.17, 28.98], [-2.06, 10.22, 38.18], [-0.02, 9.2, 38.27], [-0.02, 9.2, 35.91], [-2.06, 10.22, 35.97], [-2.06, 10.22, 33.62], [-0.02, 9.2, 33.62], [-0.01, 9.2, 31.33], [-2.06, 10.22, 31.3], [-2.06, 10.22, 29.12], [-0.01, 9.21, 28.98], [-3.08, 3.07, 38.18], [-1.04, 2.05, 38.27], [-1.04, 2.05, 35.91], [-3.08, 3.07, 35.97], [-3.08, 3.07, 33.62], [-1.04, 2.05, 33.62], [-1.04, 2.05, 31.32], [-3.08, 3.07, 31.29], [-3.1, 3.08, 29.07], [-1.05, 2.05, 28.96], [-4.1, 6.13, 38.18], [-2.06, 5.11, 38.27], [-2.06, 5.11, 35.91], [-4.1, 6.13, 35.97], [-4.1, 6.13, 33.62], [-2.06, 5.11, 33.62], [-2.05, 5.11, 31.32], [-4.1, 6.13, 31.29], [-4.1, 6.13, 29.08], [-2.06, 5.12, 28.96], [-1.04, 7.16, 38.18], [1.01, 6.13, 38.27], [1.01, 6.14, 35.91], [-1.04, 7.15, 35.97], [-1.04, 7.16, 33.62], [1.01, 6.13, 33.62], [1.0, 6.13, 31.32], [-1.03, 7.15, 31.29], [-1.03, 7.17, 29.07], [1.01, 6.13, 28.96], [2.03, 8.18, 38.18], [-4.1, 11.24, 38.27], [-4.1, 11.24, 35.91], [2.03, 8.18, 35.97], [2.03, 8.18, 33.62], [-4.1, 11.24, 33.62], [-4.11, 11.24, 31.33], [2.03, 8.18, 31.29], [2.03, 8.18, 29.08], [-4.11, 11.23, 28.98], [-0.02, 4.09, 38.18], [-6.15, 7.15, 38.27], [-6.15, 7.16, 35.91], [-0.02, 4.09, 35.97], [-0.02, 4.09, 33.62], [-6.15, 7.16, 33.62], [-6.15, 7.16, 31.32], [-0.02, 4.09, 31.27], [-0.02, 4.09, 29.03], [-6.15, 7.15, 28.96]], "relaxed_positions_A": [[-2.04, 6.14, 6.53], [-4.08, 4.1, 7.04], [-4.08, 4.09, 9.01], [0.0, 8.17, 10.97], [-2.04, 6.13, 11.38], [-4.09, 4.09, 13.73], [-2.04, 6.13, 14.14], [-2.04, 6.13, 16.12], [-2.04, 6.13, 18.11], [-4.09, 4.09, 18.51], [-2.04, 6.13, 20.87], [-4.09, 4.09, 21.26], [-4.08, 4.07, 23.22], [-0.03, 8.15, 25.19], [-2.08, 6.1, 25.6], [-2.04, 10.23, 6.53], [-4.08, 8.19, 7.04], [-4.08, 8.18, 9.01], [-4.09, 4.09, 10.97], [-2.04, 10.22, 11.38], [-4.09, 8.17, 13.73], [-2.04, 10.22, 14.14], [-2.04, 10.22, 16.12], [-2.04, 10.22, 18.11], [-4.09, 8.17, 18.51], [-2.04, 10.22, 20.87], [-4.09, 8.18, 21.26], [-4.1, 8.19, 23.22], [-4.07, 4.06, 25.19], [-2.05, 10.21, 25.63], [-6.12, 6.14, 6.53], [-8.17, 4.1, 7.04], [-8.17, 4.09, 9.01], [-4.09, 8.17, 10.97], [-6.13, 6.13, 11.38], [0.0, 0.0, 13.73], [-6.13, 6.13, 14.14], [-6.13, 6.13, 16.12], [-6.13, 6.13, 18.11], [0.0, 0.0, 18.51], [-6.13, 6.13, 20.87], [-8.17, 4.09, 21.26], [-8.16, 4.1, 23.22], [-4.11, 8.19, 25.18], [-6.11, 6.16, 25.6], [2.05, 6.14, 6.53], [0.01, 4.1, 7.04], [0.0, 4.09, 9.01], [4.09, 8.17, 10.97], [2.04, 6.13, 11.38], [0.0, 4.09, 13.73], [2.04, 6.13, 14.14], [2.04, 6.13, 16.12], [2.04, 6.13, 18.11], [0.0, 4.09, 18.51], [2.04, 6.13, 20.87], [0.0, 4.09, 21.33], [-0.0, 4.09, 23.3], [-8.16, 4.11, 25.19], [2.01, 6.16, 25.6], [-2.04, 2.05, 6.53], [0.01, 8.19, 7.04], [0.0, 8.18, 9.01], [0.0, 4.09, 10.97], [-2.04, 2.04, 11.38], [0.0, 8.17, 13.73], [-2.04, 2.04, 14.14], [-2.04, 2.04, 16.12], [-2.04, 2.04, 18.11], [0.0, 8.17, 18.51], [-2.04, 2.04, 20.87], [-0.0, 8.18, 21.26], [-0.02, 8.16, 23.22], [-0.01, 4.09, 25.27], [-2.02, 2.02, 25.6], [-7.17, 5.11, 38.19], [-5.13, 4.09, 38.27], [-5.13, 4.09, 35.92], [-7.17, 5.11, 35.97], [-7.17, 5.11, 33.63], [-5.13, 4.09, 33.63], [-5.13, 4.09, 31.33], [-7.17, 5.11, 31.29], [-7.18, 5.1, 29.06], [-5.14, 4.09, 28.99], [-5.13, 9.2, 38.19], [-3.08, 8.18, 38.27], [-3.08, 8.18, 35.92], [-5.13, 9.2, 35.97], [-5.13, 9.2, 33.63], [-3.08, 8.18, 33.63], [-3.08, 8.17, 31.33], [-5.13, 9.2, 31.29], [-5.11, 9.19, 29.06], [-3.07, 8.18, 28.99], [-2.06, 10.22, 38.19], [-0.02, 9.2, 38.27], [-0.02, 9.2, 35.92], [-2.06, 10.22, 35.97], [-2.06, 10.22, 33.63], [-0.02, 9.2, 33.63], [-0.01, 9.2, 31.33], [-2.06, 10.22, 31.3], [-2.06, 10.22, 29.1], [-0.02, 9.21, 28.99], [-3.08, 3.07, 38.19], [-1.04, 2.04, 38.27], [-1.04, 2.05, 35.92], [-3.08, 3.07, 35.97], [-3.08, 3.07, 33.63], [-1.04, 2.05, 33.63], [-1.04, 2.05, 31.32], [-3.08, 3.07, 31.29], [-3.09, 3.08, 29.06], [-1.05, 2.05, 28.96], [-4.1, 6.13, 38.19], [-2.06, 5.11, 38.27], [-2.06, 5.11, 35.92], [-4.11, 6.13, 35.97], [-4.1, 6.13, 33.63], [-2.06, 5.11, 33.63], [-2.06, 5.11, 31.32], [-4.1, 6.13, 31.29], [-4.1, 6.13, 29.07], [-2.06, 5.12, 28.96], [-1.04, 7.16, 38.19], [1.0, 6.13, 38.27], [1.01, 6.13, 35.92], [-1.04, 7.15, 35.97], [-1.04, 7.16, 33.63], [1.0, 6.13, 33.63], [1.0, 6.13, 31.32], [-1.03, 7.15, 31.29], [-1.03, 7.17, 29.06], [1.01, 6.13, 28.97], [2.03, 8.18, 38.19], [-4.1, 11.24, 38.27], [-4.1, 11.24, 35.92], [2.03, 8.18, 35.97], [2.03, 8.18, 33.63], [-4.1, 11.24, 33.63], [-4.11, 11.24, 31.33], [2.03, 8.18, 31.29], [2.03, 8.18, 29.07], [-4.11, 11.23, 28.99], [-0.02, 4.09, 38.19], [-6.15, 7.15, 38.27], [-6.15, 7.16, 35.92], [-0.02, 4.09, 35.97], [-0.02, 4.09, 33.63], [-6.15, 7.16, 33.63], [-6.15, 7.16, 31.32], [-0.02, 4.09, 31.27], [-0.02, 4.09, 29.01], [-6.15, 7.15, 28.97]], "largest_force_eV_per_A": 0.015}, "notes_on_the_results": {"known_limit": "Against measurements of liquid metals on crystals with a gap, this method's works of separation did worse than predicting no change. They are those of ideal, clean faces, and can be many times the measured ones, above all on diamond, SiC and nitrides. Our DFT code often warns that a k-mesh, which is shifted off Γ, lacks the crystal's symmetry. For 107 bulk crystals with that warning, the HSE06 gaps were within 0.1 eV of VASP's. Its effect on the slabs is untested. "}, "run_times": ["structure search with the learned potential PET-MAD and D3 (155 atoms): 191 s on 16 vCPUs (Intel Xeon).", "r²SCAN+rVV10 potentials and edges of a bulk crystal in our DFT code (5 atoms): 5 s on 16 vCPUs (AMD EPYC).", "HSE06 band edges of a bulk crystal in our DFT code (5 atoms): 8 s on 16 vCPUs (AMD EPYC).", "r²SCAN+rVV10 relaxation of a slab in our DFT code, 3 runs (75 to 155 atoms): 34 to 353 s each on 16 vCPUs (AMD EPYC, Intel Xeon).", "r²SCAN+rVV10 single point of a slab in our DFT code, 3 runs (75 to 155 atoms): 47 to 484 s each on 16 vCPUs (AMD EPYC, Intel Xeon)."]}